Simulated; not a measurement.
{"series": "The 180° wall on (31-40), an IDB* with a kink every 3½ cells, whose step moves those kinks, in bulk MgSe that is strained across its polar axis", "what_changes": "the biaxial strain", "about": "These values are gathered from the members' own records, and the series may have further members that aren't given here. A pair of members is compared in the methods that have both. The methods disagree on it if two put it in opposite orders, each by more than any stated margin, and it's otherwise too close to tell if one is within that margin. Signs are counted likewise. A percentage is null where the mean size is within the margin. Agreement between methods doesn't show that they're right.", "quantities": [{"quantity": "the wall's energy, in mJ/m²", "methods_and_checks": ["Plane-wave PAW DFT at 0 K in the DFT code. r²SCAN+rVV10, r²SCAN and PBEsol each have their own structures, and the LDA and HSE06 are single points on the first's, scaled to their own lattices. No directly measured wall energy was found to check these against."], "members": [{"member": "0%", "r²SCAN+rVV10": 92.8, "r²SCAN": 84.0, "PBEsol": 81.6, "LDA": 91.4, "HSE06": 78.1}, {"member": "+3%", "r²SCAN+rVV10": 68.1, "r²SCAN": 62.1, "PBEsol": 59.4, "LDA": 66.7, "HSE06": 58.2}], "agreement": {"margin": 2.0, "all methods": {"on_each_member's_sign": {"agree": 2, "disagree": 0}, "on_each_pair's_order": {"agree": 1, "disagree": 0}}, "r²SCAN against r²SCAN+rVV10": {"on_each_member's_sign": {"agree": 2, "disagree": 0}, "on_each_pair's_order": {"agree": 1, "disagree": 0}, "mean_difference": -7.4, "mean_absolute_difference_as_percent_of_the_mean_size": 9.2, "mean_absolute_difference_in_changes_between_members_as_percent_of_their_mean_size": 11.3}, "PBEsol against r²SCAN+rVV10": {"on_each_member's_sign": {"agree": 2, "disagree": 0}, "on_each_pair's_order": {"agree": 1, "disagree": 0}, "mean_difference": -9.95, "mean_absolute_difference_as_percent_of_the_mean_size": 12.4, "mean_absolute_difference_in_changes_between_members_as_percent_of_their_mean_size": 10.1}, "LDA against r²SCAN+rVV10": {"on_each_member's_sign": {"agree": 2, "disagree": 0}, "on_each_pair's_order": {"agree": 1, "disagree": 0}, "mean_difference": -1.4, "mean_absolute_difference_as_percent_of_the_mean_size": 1.7, "mean_absolute_difference_in_changes_between_members_as_percent_of_their_mean_size": 0.0}, "HSE06 against r²SCAN+rVV10": {"on_each_member's_sign": {"agree": 2, "disagree": 0}, "on_each_pair's_order": {"agree": 1, "disagree": 0}, "mean_difference": -12.3, "mean_absolute_difference_as_percent_of_the_mean_size": 15.3, "mean_absolute_difference_in_changes_between_members_as_percent_of_their_mean_size": 19.4}}}, {"quantity": "the barrier to one step of the whole wall, in mJ/m²", "methods_and_checks": ["Plane-wave PAW DFT at 0 K in the DFT code. r²SCAN+rVV10, r²SCAN and PBEsol each have their own structures, and the LDA and HSE06 are single points on the first's, scaled to their own lattices. These barriers are for a periodic cell, and none has been checked against a measurement. In AlN eight defects' effects on one changed by 100% of their mean size, on average, in a cell of twice the area."], "members": [{"member": "0%", "r²SCAN+rVV10": 46.5, "r²SCAN": 46.2, "PBEsol": 41.9, "LDA": 44.7, "HSE06": 44.9}, {"member": "+3%", "r²SCAN+rVV10": 32.3, "r²SCAN": 33.0, "PBEsol": 27.4, "LDA": 29.0, "HSE06": 31.9}], "agreement": {"margin": 2.0, "all methods": {"on_each_member's_sign": {"agree": 2, "disagree": 0}, "on_each_pair's_order": {"agree": 1, "disagree": 0}}, "r²SCAN against r²SCAN+rVV10": {"on_each_member's_sign": {"agree": 2, "disagree": 0}, "on_each_pair's_order": {"agree": 1, "disagree": 0}, "mean_difference": 0.2, "mean_absolute_difference_as_percent_of_the_mean_size": 1.3, "mean_absolute_difference_in_changes_between_members_as_percent_of_their_mean_size": 7.0}, "PBEsol against r²SCAN+rVV10": {"on_each_member's_sign": {"agree": 2, "disagree": 0}, "on_each_pair's_order": {"agree": 1, "disagree": 0}, "mean_difference": -4.75, "mean_absolute_difference_as_percent_of_the_mean_size": 12.1, "mean_absolute_difference_in_changes_between_members_as_percent_of_their_mean_size": 2.1}, "LDA against r²SCAN+rVV10": {"on_each_member's_sign": {"agree": 2, "disagree": 0}, "on_each_pair's_order": {"agree": 1, "disagree": 0}, "mean_difference": -2.55, "mean_absolute_difference_as_percent_of_the_mean_size": 6.5, "mean_absolute_difference_in_changes_between_members_as_percent_of_their_mean_size": 10.6}, "HSE06 against r²SCAN+rVV10": {"on_each_member's_sign": {"agree": 2, "disagree": 0}, "on_each_pair's_order": {"agree": 1, "disagree": 0}, "mean_difference": -1.0, "mean_absolute_difference_as_percent_of_the_mean_size": 2.5, "mean_absolute_difference_in_changes_between_members_as_percent_of_their_mean_size": 8.5}}}]}